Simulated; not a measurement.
{"property": "local vibrational modes of a defect", "host": "wurtzite GaN", "formula": "GaN", "defect": "P on a site of N paired with an interstitial N", "symbol": "P_N–N_i", "charge": "-1", "space_group_of_the_host": "P6_3mc", "series": ["Local modes of an interstitial N paired with another defect, in wurtzite GaN", "Local modes of P_N–N_i in wurtzite GaN, by charge", "Local modes of P_N–N_i(-1) across hosts"], "method": "Every value is calculated by DFT, and not measured, in the plane-wave PAW program VASP 6.6.1, and is in the meta-GGA r²SCAN unless it's under another method's name. The cell has 72 sites, on the lattice of r²SCAN in our DFT code, with one mean-value k-point, a cutoff of 500 eV and the PAW files Ga_d_GW, N_GW_new and P_GW. Its charge has a uniform background, and its forces no correction for that. Each run began with a rough one in PBEsol, from neutral atoms, whose mismatch in charge can set off a BRMIX warning there. The form and spin that it starts from were the lowest at this charge in HSE06, in a search of many sites, shapes and spins in our DFT code, on an earlier build, and in further relaxations that bettered it, in which this charge is stable for some Fermi levels. That leaves out states whose carrier spreads into the host's bands. Such a search misses a lower form in about 4% of cases. r²SCAN relaxed that start, and moved each light atom (N#2 and P#1) by ±0.02 Å along three axes. The other force constants began as the perfect supercell's in r²SCAN, with guessed springs for new bonds. Those that a local mode needs were then calculated, by further moves along it, until at least 95% of it lay along calculated moves. That analysis is by our own code. To compare methods, the screened hybrid HSE06 and the GGAs PBEsol and RPBE were each set to relax the defect in that cell, and to move it there along the highest of those modes, up to three (only the highest of a degenerate set), allowing for a small change in their shape. All keep that one lattice. Each method's own would change its values. There is no dispersion term, spin–orbit coupling, temperature or zero-point expansion of the lattice.", "lab_check": "For modes of heavier atoms, r²SCAN passed a check against 45 measured lines in semiconductors, with none in an oxide. It found no mode for one. Its harmonic values of the rest were 2.0% off on average and 9% at worst, and its changes between defects in one host were 8% off, with the right sign in 269 of the 270 that were over 3%. HSE06 was about 2% off, and PBEsol and RPBE 3 to 4% too low. Over both H and heavier atoms, 45 isotope shifts were 4.6% off. Most of the measured lines were read in abstracts, reviews and tables, and no mode in a gap of the host's bands was among them.", "known_error": "In 95 defects in oxides, nitrides and other crystals with wide gaps, a cell of about twice this size changed local modes by 0.5% on average and 2.6% at most, but for one that relaxed otherwise. A 2×2×2 k-mesh changed those of about 120 defects by 0.2% on average and 3% at most. Harder PAW files at 950 eV changed 115 defects' modes by 0.5% on average and 7% at most. Moving every atom changed three defects' by at most 0.2%. A mode near a band's edge can count as local in one cell and not in another, and one can be missed if it's weakly localised, above all in a gap, or if it lies mostly on a displaced neighbour. Under 1,000 cm⁻¹ HSE06's values, which come from its forces, are now and then rough. ", "definitions": "A local mode here lies outside the perfect crystal's phonon bands (over 1% above their top, or in a gap and 2.5% clear of them), and has at least 30% of its kinetic energy on the light atoms and their neighbours. The defect's other atoms may have modes of their own, which are given apart, and only where they were calculated and lie over 2% above the bands. The point group is that of the atoms within about 3 Å of the defect, to 0.05 Å. Modes that it makes degenerate are given as one, at their mean, since the cell's shape and its k-points can split them, and can lower the point group too. Wavenumbers are harmonic unless they're called anharmonic, and are for each element's commonest isotope. Whether a mode shows in infrared absorption or Raman scattering isn't calculated. A light atom's force constants and own wavenumbers are with every other atom held, along its three principal axes, and aren't lines of a spectrum. Its quartiles are those of the wavenumbers among which its kinetic energy along that axis is shared once all atoms move. Inside the host's bands these are rough, since they rest mostly on the perfect crystal's force constants, and are no sharp lines. A small v is a vacancy.", "notes": ["The two parts aren't bonded to each other, but lie on opposite sides of one Ga."], "structure_in_r²SCAN": {"shape": "One P lies on a 4-fold site of N, with 4 Ga at 2.21 to 2.33 Å. One N lies 0.76 Å from a 4-fold site of N, with 1 N at 1.44 Å and 3 Ga at 1.86 to 2.07 Å. Those two atoms are 4.38 Å apart. Of the host's other atoms, these have drawn apart: N–Ga from 1.95 to 2.65 Å and N–Ga from 1.95 to 2.65 Å.", "point_group": "Cs", "atoms_Å": {"P#1": "0.000 0.000 0.000", "N#2": "0.412 -0.240 -4.353", "N#3": "-0.477 0.285 -5.363", "Ga#4": "1.851 0.942 -4.286", "Ga#5": "0.087 -2.075 -4.285", "Ga#6": "0.040 -0.021 -2.332", "Ga#7": "1.758 1.009 0.881", "Ga#8": "-1.771 1.028 0.831", "Ga#9": "-0.015 -2.028 0.887", "Ga#10": "-0.066 0.042 -7.128", "Ga#11": "-1.848 1.073 -4.443", "Ga#12": "3.183 3.650 -4.299"}, "largest_force_left_eV/Å": 0.008}, "electrons_in_r²SCAN": {"net_spin_μB": 0, "least_gap_within_one_spin_at_the_k_point_eV": 1.95, "energies_of_other_net_spins_above_it_unrelaxed_eV": {"2 μB": 2.26}}, "top_of_the_host's_phonon_bands_in_r²SCAN": "742 cm⁻¹, from the force constants of a perfect cell of 156 sites. Those lack the long-range field of the longest longitudinal optical waves, which may lie higher, or in a gap. Without that field a gap among the optical bands can also close, and a mode in it then isn't listed.", "local_modes": [{"r²SCAN_wavenumber_cm⁻¹": 1073, "degeneracy": 1, "lies": "45% above the host's phonon bands", "motion": "It mainly stretches N#3–N#2.", "shares_of_its_kinetic_energy": {"N#3": 0.54, "N#2": 0.45}, "moves_for_a_longest_of_1": {"N#2": "0.58 -0.35 0.61", "N#3": "-0.59 0.35 -0.73"}, "changes_of_bonds_with_those_moves": {"N#2–N#3": 1.91, "N#2–Ga#4": -0.26, "N#2–Ga#5": -0.27, "N#2–Ga#6": -0.46}, "direction_of_N#2's_move": "48° from the c axis", "isotopes_in_r²SCAN": [{"change": "¹⁵N in place of ¹⁴N at N#2", "wavenumber_cm⁻¹": 1057, "shift_cm⁻¹": -16.0}, {"change": "¹⁵N in place of ¹⁴N at N#3", "wavenumber_cm⁻¹": 1054, "shift_cm⁻¹": -19.3}], "by_method_cm⁻¹": {"r²SCAN": 1073, "HSE06": 1131, "PBEsol": 1083, "RPBE": 1071}, "methods'_range_as_%_of_their_mean": 5.4}, {"r²SCAN_wavenumber_cm⁻¹": 910, "degeneracy": 1, "lies": "23% above the host's phonon bands", "motion": "It's mostly a motion of other atoms, with under a tenth of its kinetic energy on N#2 and P#1.", "shares_of_its_kinetic_energy": {"N#3": 0.9, "Ga#11": 0.04, "Ga#10": 0.03}, "moves_for_a_longest_of_1": {"N#2": "0.07 -0.05 -0.01", "N#3": "-0.60 0.35 0.72", "Ga#10": "0.02 -0.01 -0.08", "Ga#11": "0.07 -0.04 -0.05"}, "isotopes_in_r²SCAN": [{"change": "¹⁵N in place of ¹⁴N at N#3", "wavenumber_cm⁻¹": 883, "shift_cm⁻¹": -27.5}], "by_method_cm⁻¹": {"r²SCAN": 910, "HSE06": 911, "PBEsol": 884, "RPBE": 888}, "methods'_range_as_%_of_their_mean": 3.1}, {"r²SCAN_wavenumber_cm⁻¹": 831, "degeneracy": 1, "lies": "12% above the host's phonon bands", "shares_of_its_kinetic_energy": {"N#2": 0.81, "Ga#4": 0.04, "Ga#5": 0.04}, "moves_for_a_longest_of_1": {"N#2": "-0.51 -0.86 0.00", "Ga#4": "0.07 0.07 -0.01", "Ga#5": "0.02 0.09 0.01"}, "changes_of_bonds_with_those_moves": {"N#2–Ga#4": 1.03, "N#2–Ga#5": -1.03}, "direction_of_N#2's_move": "90° from the c axis", "isotopes_in_r²SCAN": [{"change": "¹⁵N in place of ¹⁴N at N#2", "wavenumber_cm⁻¹": 809, "shift_cm⁻¹": -22.3}], "by_method_cm⁻¹": {"r²SCAN": 831, "HSE06": 831, "PBEsol": 799, "RPBE": 809}, "methods'_range_as_%_of_their_mean": 4.0}, {"r²SCAN_wavenumber_cm⁻¹": 486, "degeneracy": 1, "lies": "in the gap between the host's phonon bands, from 342 to 538 cm⁻¹", "shares_of_its_kinetic_energy": {"N#2": 0.52, "N#3": 0.17, "Ga#11": 0.07, "Ga#4": 0.05, "Ga#5": 0.05, "Ga#10": 0.03}, "moves_for_a_longest_of_1": {"P#1": "0.02 -0.01 0.07", "N#2": "-0.85 0.50 0.15", "N#3": "-0.39 0.23 -0.34", "Ga#4": "0.13 0.06 0.00", "Ga#5": "0.01 -0.14 0.01", "Ga#6": "0.05 -0.03 -0.01", "Ga#10": "0.00 0.00 0.11", "Ga#11": "0.13 -0.08 -0.06"}, "changes_of_bonds_with_those_moves": {"N#2–Ga#4": 0.47, "N#2–Ga#5": 0.48, "N#2–Ga#6": -0.38}, "direction_of_N#2's_move": "81° from the c axis", "isotopes_in_r²SCAN": [{"change": "¹⁵N in place of ¹⁴N at N#2", "wavenumber_cm⁻¹": 478, "shift_cm⁻¹": -8.5}, {"change": "¹⁵N in place of ¹⁴N at N#3", "wavenumber_cm⁻¹": 484, "shift_cm⁻¹": -2.7}]}, {"r²SCAN_wavenumber_cm⁻¹": 464, "degeneracy": 1, "lies": "in the gap between the host's phonon bands, from 342 to 538 cm⁻¹", "shares_of_its_kinetic_energy": {"P#1": 0.73, "Ga#8": 0.11, "Ga#7": 0.11}, "moves_for_a_longest_of_1": {"P#1": "1.00 -0.04 0.04", "Ga#7": "-0.22 -0.10 -0.10", "Ga#8": "-0.22 0.11 0.09"}, "changes_of_bonds_with_those_moves": {"P#1–Ga#7": -1.05, "P#1–Ga#8": 1.07}, "direction_of_P#1's_move": "88° from the c axis"}, {"r²SCAN_wavenumber_cm⁻¹": 461, "degeneracy": 1, "lies": "in the gap between the host's phonon bands, from 342 to 538 cm⁻¹", "motion": "It mainly stretches Ga#9–P#1.", "shares_of_its_kinetic_energy": {"P#1": 0.73, "Ga#9": 0.14, "Ga#7": 0.04, "Ga#8": 0.04}, "moves_for_a_longest_of_1": {"P#1": "0.04 1.00 0.00", "Ga#7": "-0.12 -0.10 -0.06", "Ga#8": "0.10 -0.09 -0.05", "Ga#9": "0.00 -0.27 0.11"}, "changes_of_bonds_with_those_moves": {"P#1–Ga#7": -0.65, "P#1–Ga#8": -0.58, "P#1–Ga#9": 1.21}, "direction_of_P#1's_move": "90° from the c axis"}, {"r²SCAN_wavenumber_cm⁻¹": 448, "degeneracy": 1, "lies": "in the gap between the host's phonon bands, from 342 to 538 cm⁻¹", "motion": "It's shared by P#1 and N#2.", "shares_of_its_kinetic_energy": {"N#2": 0.51, "P#1": 0.13, "N#3": 0.11, "Ga#10": 0.06, "Ga#6": 0.05}, "moves_for_a_longest_of_1": {"P#1": "0.02 0.02 -0.34", "N#2": "0.15 -0.08 -0.99", "N#3": "-0.28 0.17 -0.33", "Ga#4": "0.00 0.02 0.05", "Ga#6": "-0.03 0.02 0.14", "Ga#7": "0.04 0.03 0.02", "Ga#8": "-0.03 0.01 0.05", "Ga#9": "0.00 -0.06 0.02", "Ga#10": "0.02 -0.01 0.16", "Ga#11": "0.06 -0.03 -0.01"}, "changes_of_bonds_with_those_moves": {"N#2–N#3": -0.11, "N#2–Ga#6": 1.14, "P#1–Ga#7": 0.16, "P#1–Ga#8": 0.19, "P#1–Ga#9": 0.22, "P#1–Ga#6": -0.48}, "direction_of_N#2's_move": "10° from the c axis", "isotopes_in_r²SCAN": [{"change": "¹⁵N in place of ¹⁴N at N#2", "wavenumber_cm⁻¹": 441, "shift_cm⁻¹": -7.5}]}, {"r²SCAN_wavenumber_cm⁻¹": 419, "degeneracy": 1, "lies": "in the gap between the host's phonon bands, from 342 to 538 cm⁻¹", "shares_of_its_kinetic_energy": {"P#1": 0.56, "N#2": 0.1, "Ga#8": 0.05, "Ga#9": 0.04, "Ga#7": 0.04, "Ga#6": 0.03, "Ga#10": 0.02}, "moves_for_a_longest_of_1": {"P#1": "-0.02 0.00 1.00", "N#2": "0.18 -0.10 -0.61", "N#3": "-0.12 0.07 -0.13", "Ga#6": "-0.01 0.01 -0.15", "Ga#7": "-0.12 -0.07 -0.12", "Ga#8": "0.14 -0.09 -0.11", "Ga#9": "0.00 0.15 -0.11", "Ga#10": "0.02 -0.01 0.13"}, "changes_of_bonds_with_those_moves": {"N#2–Ga#6": 0.49, "P#1–Ga#7": -0.56, "P#1–Ga#8": -0.59, "P#1–Ga#9": -0.59, "P#1–Ga#6": 1.15}, "direction_of_P#1's_move": "1° from the c axis", "isotopes_in_r²SCAN": [{"change": "¹⁵N in place of ¹⁴N at N#2", "wavenumber_cm⁻¹": 417, "shift_cm⁻¹": -2.0}]}, {"r²SCAN_wavenumber_cm⁻¹": 355, "degeneracy": 1, "lies": "in the gap between the host's phonon bands, from 342 to 538 cm⁻¹", "motion": "It's mostly a motion of other atoms, with under a tenth of its kinetic energy on N#2 and P#1.", "shares_of_its_kinetic_energy": {"Ga#4": 0.11, "Ga#5": 0.11, "Ga#12": 0.06, "Ga#11": 0.06, "Ga#6": 0.06, "Ga#10": 0.04, "Ga#7": 0.03, "Ga#9": 0.02, "Ga#8": 0.02}, "moves_for_a_longest_of_1": {"P#1": "0.00 0.07 -0.12", "N#2": "0.33 -0.22 -0.17", "N#3": "-0.20 -0.11 -0.07", "Ga#4": "0.40 0.91 -0.10", "Ga#5": "-0.30 -0.91 -0.13", "Ga#6": "-0.25 0.19 0.63", "Ga#7": "-0.07 -0.52 0.05", "Ga#8": "0.02 -0.43 -0.01", "Ga#9": "0.13 0.44 0.07", "Ga#10": "0.21 -0.13 -0.55", "Ga#11": "-0.30 0.58 0.27", "Ga#12": "-0.09 -0.72 -0.04"}, "changes_of_bonds_with_those_moves": {"N#2–N#3": 0.3, "N#2–Ga#4": 0.78, "N#2–Ga#5": 0.79, "N#2–Ga#6": 0.93, "P#1–Ga#7": -0.26, "P#1–Ga#8": -0.21, "P#1–Ga#9": -0.26, "P#1–Ga#6": -0.75}}], "light_atoms_in_r²SCAN": [{"atom": "N#2", "neighbours_Å": {"N#3": 1.444, "Ga#4": 1.864, "Ga#5": 1.865, "Ga#6": 2.067}, "principal_axes": [{"axis": "0.64 -0.39 0.66", "force_constant_eV/Å²": 32.6, "own_wavenumber_cm⁻¹": 795, "quartiles_cm⁻¹": [450, 590, 1070]}, {"axis": "-0.51 -0.86 -0.01", "force_constant_eV/Å²": 31.3, "own_wavenumber_cm⁻¹": 780, "quartiles_cm⁻¹": [830, 830, 830]}, {"axis": "-0.57 0.33 0.75", "force_constant_eV/Å²": 11.7, "own_wavenumber_cm⁻¹": 477, "quartiles_cm⁻¹": [450, 450, 490]}]}, {"atom": "P#1", "neighbours_Å": {"Ga#7": 2.21, "Ga#8": 2.21, "Ga#9": 2.214, "Ga#6": 2.332}, "principal_axes": [{"axis": "-1.00 -0.04 -0.01", "force_constant_eV/Å²": 20.6, "own_wavenumber_cm⁻¹": 425, "quartiles_cm⁻¹": [460, 460, 460]}, {"axis": "0.04 -1.00 -0.01", "force_constant_eV/Å²": 20.4, "own_wavenumber_cm⁻¹": 424, "quartiles_cm⁻¹": [460, 460, 460]}, {"axis": "-0.01 -0.01 1.00", "force_constant_eV/Å²": 18.3, "own_wavenumber_cm⁻¹": 401, "quartiles_cm⁻¹": [420, 420, 420]}]}], "bonds_by_method_Å": {"N#2–N#3": {"r²SCAN": 1.444, "HSE06": 1.433, "PBEsol": 1.433, "RPBE": 1.442}, "mean from P#1 to Ga#7, Ga#8 and Ga#9": {"r²SCAN": 2.212, "HSE06": 2.216, "PBEsol": 2.216, "RPBE": 2.214}}, "host_crystal": {"primitive_cell_Å": ["3.1839 0.0000 0.0000", "-1.5920 2.7574 0.0000", "0.0000 0.0000 5.1846"], "supercell_matrices": {"72 sites": [[-2, 1, 1], [2, -1, 1], [3, 3, 1]]}}, "run_times": ["r²SCAN relaxation, force constants and local modes, in VASP, in the small cell (73 atoms): 3,992 s on 16 vCPUs (Intel Xeon).", "HSE06 relaxation and displacements, in VASP, in the small cell (73 atoms): 1,824 s on 32 vCPUs (Intel Xeon).", "PBEsol relaxation and displacements, in VASP, in the small cell (73 atoms): 446 s on 16 vCPUs (Intel Xeon).", "RPBE relaxation and displacements, in VASP, in the small cell (73 atoms): 562 s on 16 vCPUs (Intel Xeon).", "r²SCAN single point at another spin, in VASP, in the small cell (73 atoms): 171 s on 16 vCPUs (AMD EPYC)."]}